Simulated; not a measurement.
{"series": "Reactions of MoCl5 in the gas: insertion at Mo–Cl", "what_changes": "the other molecule", "about": "These values are gathered from the members' own records, and the series may have further members that aren't given here. A pair of members is compared in the methods that have both. The methods disagree on it if two put it in opposite orders, each by more than any stated margin, and it's otherwise too close to tell if one is within that margin. Signs are counted likewise. A percentage is null where the mean size is within the margin. Agreement between methods doesn't show that they're right.", "quantities": [{"quantity": "the reaction's enthalpy at 298 K, in kJ/mol", "methods_and_checks": ["Single points in def2-TZVPD in PySCF, on ωB97X-D3(BJ) structures (or in a few cases ωB97X-V's) that the learned potential OrbMol-v2 proposed, with harmonic thermal terms. Each is one reaction of free molecules in the gas, which was listed by rule, and the pair may react faster in another way. Against measurements on small molecules, ωB97M-V missed three of our five marks. Its reaction enthalpies are off by 7 kJ/mol on average (8%) in 27 cases with no transition metal, which passed, and by 20 (24%) in 14 with one, which missed. Its 16 rates of abstraction are off threefold on average, which passed. Its 12 other rates are off twentyfold, and their changes between like cases by 106%, which missed. The worst are its only two of transition metals: Ti(NMe2)4 with NH3 is ten million times too slow, for no known reason, and Fe(CO)4 with H2, which changes spin, 20,000 times too fast. Its 20 activation energies are off by 7 kJ/mol (42%), which missed. In that order CCSD(T), which lacks that Ti case, is off by 6%, 16%, elevenfold, eightfold and 21%. Four more cases have no calculated rate. Nearly all the rates are of silanes and germanes, and none is of Mo, W, Ru, Rh or Ir, nor of an exchange between centres, a silylation, an addition to an oxo or a transfer of O."], "members": [{"member": "MoCl5 + GeH2 → Mo(GeH2Cl)Cl4", "note": "Its own record has doubts.", "ωB97M-V": -219.9, "PW6B95-D3(BJ)": -218.4, "PBE0-D3(BJ)": -225.4, "r²SCAN-D4": -213.4}, {"member": "MoCl5 + SiCl2 → Mo(SiCl3)Cl4", "note": "Its own record has doubts.", "ωB97M-V": -187.5, "PW6B95-D3(BJ)": -189.1, "PBE0-D3(BJ)": -197.3, "r²SCAN-D4": -184.0}, {"member": "MoCl5 + SiF2 → Mo(SiClF2)Cl4", "note": "Its own record has doubts.", "ωB97M-V": -184.1, "PW6B95-D3(BJ)": -184.8, "PBE0-D3(BJ)": -194.5, "r²SCAN-D4": -189.7}, {"member": "MoCl5 + SiH2 → Mo(SiH2Cl)Cl4", "note": "Its own record has doubts.", "ωB97M-V": -294.5, "PW6B95-D3(BJ)": -295.8, "PBE0-D3(BJ)": -300.3, "r²SCAN-D4": -287.1}, {"member": "MoCl5 + SiHCl → Mo(SiHCl2)Cl4", "note": "Its own record has doubts.", "ωB97M-V": -254.6, "PW6B95-D3(BJ)": -255.5, "PBE0-D3(BJ)": -262.1, "r²SCAN-D4": -249.1}], "agreement": {"margin": 4.0, "all methods": {"on_each_member's_sign": {"agree": 5, "disagree": 0}, "on_each_pair's_order": {"agree": 9, "disagree": 1}}, "PW6B95-D3(BJ) against ωB97M-V": {"on_each_member's_sign": {"agree": 5, "disagree": 0}, "on_each_pair's_order": {"agree": 9, "disagree": 0, "too_close_to_tell": 1}, "mean_difference": -0.6, "mean_absolute_difference_as_percent_of_the_mean_size": 0.5, "mean_absolute_difference_in_changes_between_members_as_percent_of_their_mean_size": 2.4}, "PBE0-D3(BJ) against ωB97M-V": {"on_each_member's_sign": {"agree": 5, "disagree": 0}, "on_each_pair's_order": {"agree": 9, "disagree": 0, "too_close_to_tell": 1}, "mean_difference": -7.8, "mean_absolute_difference_as_percent_of_the_mean_size": 3.4, "mean_absolute_difference_in_changes_between_members_as_percent_of_their_mean_size": 4.8}, "r²SCAN-D4 against ωB97M-V": {"on_each_member's_sign": {"agree": 5, "disagree": 0}, "on_each_pair's_order": {"agree": 9, "disagree": 0, "too_close_to_tell": 1}, "mean_difference": 3.46, "mean_absolute_difference_as_percent_of_the_mean_size": 2.5, "mean_absolute_difference_in_changes_between_members_as_percent_of_their_mean_size": 10.1}}}]}